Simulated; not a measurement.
{"title": "Diffusion of Mo through Ta₂N, as an interstitial", "series": ["Guests in Ta₂N, between the sites", "Mo in conducting nitrides, between the sites"], "method": "Plane-wave PAW DFT in our DFT code, in a neutral periodic cell of the ideal crystal, of fixed size, at 0 K, with no zero-point energy or spin–orbit coupling. The learned potential PET-OMat-S 1.0 proposed starting structures, and gives none of the values. r²SCAN relaxed them with quicker settings: a 2×2×2 k-mesh, a smearing of 0.2 eV, coarser grids, larger cores for a host's late metals, and plane waves that fade out around 390 eV. r²SCAN's energies are single points at those structures, on a 6×6×6 mesh (interpolated from a coarser one) with that cutoff at 510 eV and a search for lower electronic and magnetic states, and are extrapolated from a smearing of 0.1 eV to none. PBEsol, RPBE and optB86b-vdW gave single points on the coarse mesh, with spin only where r²SCAN has moments and with those structures stretched to each one's own lattice, and take r²SCAN's correction for the mesh. HSE06 did likewise at r²SCAN's lattice, for r²SCAN's lowest form and highest saddle alone, though a hybrid on so coarse a mesh is unreliable in a conductor. Tantalum has 13 valence electrons.", "search": "The potential found 21 forms and tried 81 paths between them. r²SCAN then made 37 relaxations, screened the saddles that could matter by single points, and made 22 climbing-image elastic bands, from bent starts. No saddle's vibrations were calculated. The search lets the guest push out a host atom that stays near, but adds no other defect to the ideal crystal. This is diffusion through the perfect lattice, while in a real film grain boundaries are often much faster.", "definitions": "The migration barrier is the highest saddle of the lowest path found on which the guest can travel without end, over the defect's lowest form. The highest saddle over the guest's own element is the solution energy plus the barrier. The guest comes from body-centred cubic Mo. A relaxation volume is by how much the defect would swell the crystal at a fixed shape (which the bulk modulus also assumes), and directions are on the conventional cell's three axes.", "known_errors": "Interstitials' barriers in compounds haven't been checked against measurements. In tests, a final mesh 1.6 times as dense moved 9 barriers by 0.01 eV on average (0.4% of their size, and 0.03 eV at most), and 21 vacancies' formation energies by 0.03 eV on average (1.4% of their size, and 0.13 eV at most). Cells of twice the size moved 14 barriers by 0.09 eV on average (3.0% of their size, and 0.39 eV at most), and 12 vacancies' formation energies by 0.07 eV on average (2.3% of their size, and 0.29 eV at most). VASP in our DFT code's place moved 7 barriers by 0.01 eV on average (0.3% of their size, and 0.02 eV at most), and 4 vacancies' formation energies by 0.01 eV on average (0.3% of their size, and 0.02 eV at most). The search can miss a lower path or form. Of 53 routes that a test searched again, twice as hard and with other potentials, 4 ended with a saddle or a resting form over 0.1 eV lower, and 2 with one that much higher, by up to 23% of the barrier. ", "host": {"name": "Ta₂N", "structure": "ε-Fe₂N type, a hexagonal metal with half its octahedral holes filled", "space_group": "P-31m (162)", "r²SCAN lattice constants, Å": [5.29, 5.29, 4.931], "r²SCAN bulk modulus, GPa": 298, "supercell": "108 sites, at least 11.67 Å from their images", "formation energy, eV per atom": {"r²SCAN": -1.03, "PBEsol": -1.06, "RPBE": -0.78, "optB86b-vdW": -1.03}, "r²SCAN mean Bader charges, e": {"Ta": 0.93, "N": -1.86}, "r²SCAN chemical potentials, in eV from the pure elements'": {"Ta-rich": {"Ta": 0.0, "N": -3.09}, "N-rich": {"Ta": -1.54, "N": 0.0}}}, "values": {"migration barrier, eV": {"r²SCAN": 2.03, "PBEsol": 1.89, "RPBE": 1.82, "optB86b-vdW": 1.86, "HSE06": 2.12}, "solution energy, eV": {"r²SCAN": 7.23, "PBEsol": 7.22, "RPBE": 6.99, "optB86b-vdW": 7.0}, "highest saddle over the guest's own element, eV": {"r²SCAN": 9.26, "PBEsol": 9.12, "RPBE": 8.81, "optB86b-vdW": 8.86}, "directions": "That barrier is for travel within the (0 0 1) plane or any equivalent.", "migration barrier in all three dimensions, eV": {"r²SCAN": 2.13, "PBEsol": 2.09, "RPBE": 1.96, "optB86b-vdW": 2.06}, "agreement": "r²SCAN, PBEsol, RPBE and optB86b-vdW put the migration barrier from 1.82 to 2.03 eV, a spread of 10% of r²SCAN's value."}, "rates": {"about": "Each is log₁₀ of a rate in s⁻¹, as ν exp(−E/kT) with that functional's energy. ν is 4.3 THz, the frequency in a sine-shaped well of the limiting hop's r²SCAN height, length and mass. That leaves out the entropy and the number of equivalent hops, which can add two or more decades, and an error of 0.1 eV is 0.75 decades at 400 °C.", "one interstitial's passages over the highest saddle": {"100 °C": {"r²SCAN": -14.8, "PBEsol": -12.9, "RPBE": -11.9, "optB86b-vdW": -12.6}, "400 °C": {"r²SCAN": -2.6, "PBEsol": -1.5, "RPBE": -1.0, "optB86b-vdW": -1.3}, "800 °C": {"r²SCAN": 3.1, "PBEsol": 3.7, "RPBE": 4.1, "optB86b-vdW": 3.9}}}, "the lowest form, in r²SCAN": {"form": "The guest lies off the sites, 1.18 Å from the nearest. Empty or shared sites: N (1.2 Å from the guest), Ta (1.5 Å from the guest). An atom of Ta (2.2 Å from the guest) lies off the sites, 2.09 Å from an atom of N. An atom of N (3.5 Å from the guest) lies off the sites, 2.14 Å from an atom of Ta.", "guest's nearest atoms' distances, Å": {"Ta": [2.24, 2.32, 2.43, 2.81, 2.85]}, "guest's Bader charge, e": -0.88, "guest's Bader volume, Å³": 17.7, "guest's moment, μB": 0.0, "relaxation volume, Å³": 20.8, "atoms around the guest (x y z from it, Å)": "Ta -0.72 -2.09 -0.37; Ta -0.72 2.20 0.06; Ta 2.37 0.46 -0.27; Ta -1.56 0.25 2.33; Ta 1.05 -1.36 2.27; Ta -1.53 0.16 -2.50; Ta 1.12 1.70 2.28; Ta 1.11 -1.33 -2.53; N -2.48 -1.42 -1.36; Ta 1.07 1.71 -2.50; Ta -3.24 0.17 -0.11; N 0.25 -3.05 1.21; N -2.50 1.79 1.17; N 2.89 -1.33 -1.32"}, "the highest saddle, in r²SCAN": {"on a hop in which": "the guest moves 1.3 Å", "guest's nearest atoms' distances, Å": {"N": [2.09], "Ta": [2.21, 2.39, 2.51]}, "guest's Bader charge, e": -0.41, "guest's Bader volume, Å³": 15.7, "guest's moment, μB": 0.0, "relaxation volume, Å³": 20.9, "atoms around the guest (x y z from it, Å)": "N 0.92 0.64 1.77; Ta 0.05 -2.03 0.88; Ta -0.06 2.36 0.38; Ta -1.03 0.62 -2.20; Ta 2.63 0.51 0.49; N -1.83 -1.15 1.71; Ta -2.70 0.49 0.38; Ta 1.67 -1.09 -2.03; N -1.86 2.08 -0.83; Ta -0.91 0.45 2.85; N 0.91 -2.77 -0.86; Ta 1.67 1.97 -2.00; Ta -0.94 -2.55 -1.95; N 0.82 0.48 -3.31"}, "path": {"about": "Energies here are r²SCAN's with the quicker settings, over form A, which is the lowest with the final ones. These hops can be repeated without end, and each round advances the guest by 2.65 Å along [1 1 0] on average.", "forms": {"A": {"energy, eV": 0.0, "form": "The guest lies off the sites, 1.18 Å from the nearest. Empty or shared sites: N (1.2 Å from the guest), Ta (1.5 Å from the guest). An atom of Ta (2.2 Å from the guest) lies off the sites, 2.09 Å from an atom of N. An atom of N (3.5 Å from the guest) lies off the sites, 2.14 Å from an atom of Ta."}, "B": {"energy, eV": 1.42, "form": "The guest lies off the sites, 1.43 Å from the nearest. Empty or shared site: Ta (1.4 Å from the guest). An atom of Ta (2.3 Å from the guest) lies off the sites, 2.04 Å from an atom of N."}, "C": {"energy, eV": 1.81, "form": "The guest lies off the sites, 2.01 Å from the nearest."}, "D": {"energy, eV": 1.8, "form": "The guest lies off the sites, 1.13 Å from the nearest. Empty or shared site: Ta (1.1 Å from the guest). An atom of Ta (2.2 Å from the guest) lies off the sites, 2.13 Å from an atom of N."}}, "hops": [{"from": "B", "to": "C", "in which": "the guest moves 0.73 Å", "top, eV": 1.81}, {"from": "C", "to": "B", "in which": "the guest moves 0.73 Å", "top, eV": 1.81}, {"from": "B", "to": "D", "in which": "the guest moves 1.3 Å", "top, eV": 2.03}, {"from": "D", "to": "B", "in which": "the guest moves 1.3 Å", "top, eV": 2.03}]}, "run_times": ["r²SCAN relaxation of the perfect supercell, in our DFT code (108 atoms): 62 s on 16 vCPUs (AMD EPYC).", "r²SCAN single points at the full cutoff, on the fine mesh with a search for lower electronic states, and on the coarse mesh, in our DFT code, 5 runs (108 to 109 atoms): 356 to 795 s each on 32 vCPUs (AMD EPYC, Intel Xeon).", "single points in PBEsol, RPBE, optB86b-vdW, in our DFT code (108 atoms): 112 s on 8 vCPUs (AMD EPYC).", "relaxations of a reference crystal or molecule in each functional, in our DFT code, 8 runs (1 to 9 atoms): 5 to 60 s each on 8 vCPUs (AMD EPYC).", "a search for forms and paths with the learned potential PET-OMat-S 1.0, which only proposes structures, 2 runs (109 atoms): 1,058 to 1,244 s each on 8 vCPUs (AMD EPYC).", "a stretch of the search for the lowest path, which is many r²SCAN relaxations and elastic bands, in our DFT code, 7 runs (109 atoms): 2,120 to 3,969 s each on 16 vCPUs (AMD EPYC, Intel Xeon).", "r²SCAN single points at the full cutoff, on the fine mesh with a search for lower electronic states, and on the coarse mesh, in our DFT code (109 atoms): 34 s on one H100.", "single points in PBEsol, RPBE, optB86b-vdW, in our DFT code (109 atoms): 30 s on one H100.", "single points in HSE06, in our DFT code (109 atoms): 58 s on one H100."]}